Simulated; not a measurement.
{"reaction": "Ru(CH3)Cp(CO)2 + CH3OH → Ru(CH3O)Cp(CO)2 + CH4", "what": "Protolysis in the gas: the CH3O of CH3OH takes the place of CH3 on Ru, and that leaves with its H.", "abbreviations": {"Cp": "cyclopentadienyl, C5H5"}, "about": "One reaction of two uncharged molecules in the gas. The first is a precursor for atomic layer or chemical vapour deposition, a fragment of one or the product of its earlier exchanges, and the other a co-reactant, etchant, by-product or radical that it may meet. Such reactions run where doses overlap, and are only analogues of those on a surface. The reaction was listed by rule, so the same pair may react faster in another way, and its molecules may never have been made. Each is taken as a monomer, though some, such as BH3 and many of Al's, dimerise. Formulas show which atoms are joined, and no multiple bonds.", "method": {"program": "PySCF 2.15.1, in Gaussian basis sets with density fitting. Elements beyond Kr have scalar-relativistic core potentials, and lighter ones no relativity.", "search": "The learned potential OrbMol-v2 searched each molecule's shapes, conformers and spins. It sought the path from random guesses with the bonds half made, and by drawing the free molecules together, and followed each saddle down on both sides. Isomers of one complex are taken to interconvert freely.", "structures": "The lowest few forms of each molecule and the lowest path's saddles were relaxed in ωB97X-D3(BJ), in def2-TZVP with def2-SVP on C and H. So were that path's intermediates, and the reactants' complex and the deepest one where the potential binds them by over 34 kJ/mol, in one whole spin. That functional also gave the harmonic vibrations (by finite differences), the dipoles, the Mayer bond orders and the Hirshfeld charges, whose free atoms are spherical, spin-restricted Hartree–Fock ones.", "energies": "Single points on those structures in def2-TZVPD, with no counterpoise correction. ωB97M-V is the main method, and each molecule has the spin that is lowest in it. Open shells are unrestricted, and so is a singlet saddle, pair's complex or molecule with a partly filled d shell, where ωB97X-D3(BJ) finds that lower. Those states were tested for stability only in that functional, from which the others start. The d⁰ molecules of Cr, Ru and Os were tested too, unless a doubt says otherwise, but are taken as open shells only where all four functionals prefer that by 8 kJ/mol or more, since exact exchange favours it. Other singlet molecules are restricted and untested. r²SCAN has no exact exchange, and usually puts barriers too low. Spin–orbit coupling is left out, but for the levels of free O, OH and halogen atoms, which are from separate first-order PBE0 runs in our DFT code.", "thermal_terms": "Ideal gases at 1 bar, of rigid rotors with unscaled harmonic vibrations, each in one conformer. The entropy of modes under about 100 cm⁻¹ is damped by Grimme's formula. All the methods share these terms.", "rates": "Transition-state theory from the free reactants over each saddle, with Eckart's tunnelling. That is in series with their meeting, as hard spheres 5 Å across, and with the products' parting, by detailed balance with such a meeting (or for a single product, with its falling apart at kT/h). They're forward rates, in the limit of high pressure, with any complex in a steady state. An error of 10 kJ/mol changes one eightfold at 300 °C. The shared entropies' error can be tenfold too, and isn't in the spread.", "starts": "The second search also started from like pairs' saddles."}, "known_errors": ["Against measurements on small molecules, ωB97M-V missed three of our five marks. Its reaction enthalpies are off by 7 kJ/mol on average (8%) in 27 cases with no transition metal, which passed, and by 20 (24%) in 14 with one, which missed. Its 16 rates of abstraction are off threefold on average, which passed. Its 12 other rates are off twentyfold, and their changes between like cases by 106%, which missed. The worst are its only two of transition metals: Ti(NMe2)4 with NH3 is ten million times too slow, for no known reason, and Fe(CO)4 with H2, which changes spin, 20,000 times too fast. Its 20 activation energies are off by 7 kJ/mol (42%), which missed. In that order CCSD(T), which lacks that Ti case, is off by 6%, 16%, elevenfold, eightfold and 21%. Four more cases have no calculated rate. Nearly all the rates are of silanes and germanes, and none is of Mo, W, Ru, Rh or Ir, nor of an exchange between centres, a silylation, an addition to an oxo or a transfer of O.", "In 47 random cases with a rate, most of them small, a separate search from other random starts gave one over ten times higher in 1 (2%), by 300,000 times, and over ten times lower in 2.", "DFT refines only the potential's lowest saddle for a stage, unless that fails. "], "molecules": {"Ru(CH3)Cp(CO)2": {"spin": "singlet", "reacting_bonds": ["Ru–C 2.12 Å, order 0.94"], "charges_e": ["Ru +0.33"], "dipole_D": 3.07, "symmetry_number": 1}, "CH3OH": {"spin": "singlet", "reacting_bonds": ["H–O 0.96 Å, order 0.98"], "dipole_D": 1.78, "symmetry_number": 1}, "Ru(CH3O)Cp(CO)2": {"spin": "singlet", "reacting_bonds": ["Ru–O 2.02 Å, order 0.77"], "charges_e": ["Ru +0.39"], "dipole_D": 3.66, "symmetry_number": 1}, "CH4": {"spin": "singlet", "reacting_bonds": ["H–C 1.10 Å, order 1.00"], "dipole_D": 0.0, "symmetry_number": 12}}, "reaction_enthalpy_at_298_K_kJ_mol": {"ωB97M-V": 5.7, "PW6B95-D3(BJ)": 1.3, "PBE0-D3(BJ)": 9.4, "r²SCAN-D4": -8.0, "range": "17.4 kJ/mol, of values near zero", "signs": "differ"}, "of_which_zero_point_kJ_mol": -5.6, "reaction_entropy_at_298_K_J_mol_K": -27.4, "ωB97M-V_reaction_free_energy_at_1_bar_kJ_mol": {"100 °C": 16.3, "200 °C": 19.5, "300 °C": 22.8, "400 °C": 26.2}, "paths": [{"whole_spin": "singlet", "tries": 200, "path": "The lowest that one search found. A lower one may exist.", "another_search": "Those tries were in two searches, and the other's path is 4.8 powers of ten slower at 300 °C in ωB97M-V.", "stages": [{"saddle_between": "the reactants' complex and an intermediate in which the incoming O or N is bound to a CO's carbon, by descents on the potential, whose saddle is like this one", "imaginary_mode_cm-1": "1288i", "enthalpy_over_the_free_reactants_at_298_K_kJ_mol": {"ωB97M-V": 152.2, "PW6B95-D3(BJ)": 158.3, "PBE0-D3(BJ)": 142.9, "r²SCAN-D4": 142.5, "range": "15.8 kJ/mol, 11% of their mean size", "signs": "agree"}, "of_which_zero_point_kJ_mol": -8.7, "entropy_at_298_K_J_mol_K": -167.0, "parting": ["Ru–C 2.29 Å, order 0.63", "H–O 1.20 Å, order 0.47"], "forming": ["Ru–O 2.82 Å, order 0.00", "H–C 1.44 Å, order 0.41"], "other_bonds_between_the_two": ["C–O 1.59 Å, order 0.54"], "charge_on_the_first_reactants_atoms_e": -0.13, "structure_Å": "Ru 0.00 0.00 0.00; C -1.88 1.27 -0.28; H -2.36 1.66 -1.20; H -2.69 1.01 0.42; H -1.34 2.14 0.11; C 0.99 -1.45 1.31; H 1.27 -2.44 0.96; C 1.80 -0.28 1.24; H 2.81 -0.23 0.84; C 1.06 0.82 1.82; H 1.41 1.84 1.95; C -0.20 0.31 2.23; H -1.00 0.89 2.67; C -0.26 -1.09 1.92; H -1.09 -1.76 2.15; C 0.84 0.89 -1.40; O 1.39 1.45 -2.24; C -0.58 -1.42 -1.28; O -0.23 -2.41 -1.81; C -2.40 -0.99 -3.07; H -1.91 -0.18 -3.63; H -3.49 -0.89 -3.16; H -2.08 -1.96 -3.47; O -2.05 -0.94 -1.69; H -1.86 0.08 -1.09"}, {"imaginary_mode_cm-1": "58i", "enthalpy_over_the_free_reactants_at_298_K_kJ_mol": {"ωB97M-V": 67.4, "PW6B95-D3(BJ)": 63.0, "PBE0-D3(BJ)": 66.7, "r²SCAN-D4": 67.6, "range": "4.6 kJ/mol, 7% of their mean size", "signs": "agree"}, "of_which_zero_point_kJ_mol": 0.0, "entropy_at_298_K_J_mol_K": -130.6, "parting": ["Ru–C 3.64 Å, order 0.03", "H–O 2.91 Å, order 0.00"], "forming": ["Ru–O 2.45 Å, order 0.07", "H–C 1.10 Å, order 0.99"], "other_bonds_between_the_two": ["C–O 1.41 Å, order 0.77"], "charge_on_the_first_reactants_atoms_e": -0.02, "structure_Å": "Ru 0.00 0.00 0.00; C 0.35 -1.49 3.30; H 1.28 -1.99 3.62; H 0.07 -1.86 2.31; H -0.45 -1.72 4.02; C -1.86 0.47 1.21; H -2.03 0.10 2.22; C -1.14 1.68 0.89; H -0.74 2.40 1.59; C -1.09 1.77 -0.54; H -0.61 2.56 -1.12; C -1.74 0.60 -1.07; H -1.88 0.39 -2.13; C -2.27 -0.17 0.03; H -2.84 -1.09 -0.04; C 0.51 -1.31 -1.25; O 0.75 -2.08 -2.07; C 1.82 0.77 -0.03; O 2.48 1.70 -0.39; C 3.30 0.29 1.81; H 2.97 1.16 2.40; H 4.19 0.56 1.23; H 3.52 -0.55 2.49; O 2.26 -0.15 0.93; H 0.52 -0.41 3.25"}], "lowest_complexes_found": [{"what": "an intermediate in which the incoming O or N is bound to a CO's carbon", "enthalpy_over_the_free_reactants_at_298_K_kJ_mol": {"ωB97M-V": 41.5, "PW6B95-D3(BJ)": 43.9, "PBE0-D3(BJ)": 41.3, "r²SCAN-D4": 44.7, "range": "3.4 kJ/mol, 8% of their mean size", "signs": "agree"}, "entropy_at_298_K_J_mol_K": -152.6, "parting": ["Ru–C 2.57 Å, order 0.25", "H–O 2.93 Å, order 0.00"], "forming": ["Ru–O 2.88 Å, order 0.00", "H–C 1.10 Å, order 0.94"], "other_bonds_between_the_two": ["C–O 1.38 Å, order 0.91"], "charge_on_the_first_reactants_atoms_e": -0.01}]}], "rates": {"°C": [100, 200, 300, 400], "log10_rate_constant_cm3_per_molecule_and_s": {"ωB97M-V": [-35.9, -31.6, -28.6, -26.5], "PW6B95-D3(BJ)": [-36.8, -32.2, -29.2, -27.0], "PBE0-D3(BJ)": [-34.6, -30.5, -27.8, -25.8], "r²SCAN-D4": [-34.6, -30.5, -27.8, -25.8], "range": [2.2, 1.7, 1.4, 1.2]}, "ωB97M-V_log10_chance_per_collision": [-26.6, -22.2, -19.3, -17.3], "ωB97M-V_limited_at_300_°C_by": "a saddle", "ωB97M-V_tunnelling_factor_at_the_highest_saddle": [3.7, 2.1, 1.6, 1.4]}, "run_times": ["search over shapes, conformers and spins, with the learned potential OrbMol-v2, 4 runs (5 to 20 atoms): 9 to 166 s each on 4 vCPUs (AMD EPYC, Intel Xeon).", "ωB97X-D3(BJ) relaxations and vibrations, and single points in four functionals, in PySCF, 2 runs (19 to 20 atoms): 2,860 to 3,692 s each on 8 vCPUs (AMD EPYC).", "ωB97X-D3(BJ) relaxations and vibrations, and single points in four functionals, in PySCF, 2 runs (5 to 6 atoms): 15 to 31 s each on 4 vCPUs (AMD EPYC).", "search for a reaction's path, with the learned potential OrbMol-v2, 2 runs (25 atoms): 840 to 1,082 s each on 16 vCPUs (AMD EPYC, Intel Xeon).", "ωB97X-D3(BJ) saddle search and vibrations, and single points in four functionals, in PySCF, 3 runs (25 atoms): 2,033 to 2,688 s each on 16 vCPUs (AMD EPYC, Intel Xeon).", "ωB97X-D3(BJ) relaxation of a complex, its vibrations, and single points in four functionals, in PySCF (25 atoms): 2,402 s on 16 vCPUs (Intel Xeon)."]}